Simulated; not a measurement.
{"material": "I4/mmm ZrH₂(112) on P2₁3 RuSi(100)", "family": "metals on semiconductors and insulators", "design": {"substrate": "RuSi", "film": "ZrH2", "fit": 1}, "method": "One abrupt interface between two stoichiometric slabs in vacuum, at 0 K, with the film strained to the substrate. Indices are on the axes of each space group's standard setting. Each crystal was relaxed beforehand in r²SCAN+rVV10 in VASP. The learned potential PET-MAD ranked its faces and endings, and with D3 chose the arrangement, and but for magnetic metals and some other magnets set the film's thinning and inner displacements and each slab's far face, which DFT holds as they are. r²SCAN+rVV10 in our DFT code (PAW, 480 eV, dipole correction) relaxed up to 6 Å on each side of the interface, and the same atoms of each slab alone, for up to three pairs of endings. The values are those of the pair with the highest work of separation less the cost of its two cuts, which is the potential's less what the bare slabs gain in DFT. Band edges are those of the unstrained bulk crystals in HSE06, plus any spin–orbit shift from r²SCAN in VASP, lined up by the atoms' potentials in each slab's middle, and followed to the interface along any field there.", "check_against_measurements": {"summary": "The barriers were compared with published measurements on 249 pairs, whatever face was measured and with a pair's two barriers related by its measured gap, and were 0.45 eV off for electrons and 0.53 for holes (root mean square), with the largest misses on wide gaps. Their differences between two substrates under one metal beat predicting none, though for electrons only narrowly without the gaps of over 5 eV, but those between two metals on one substrate didn't: they were 0.44 eV off against 0.38, though 70% of those measured at 0.2 eV or more had the right sign. The works were compared with those of 62 pairs, mostly from liquid drops on ceramics or glass and then raised by 28% (the median by which the solid metals' calculated surface energies exceed their liquids' measured surface tensions), and were 0.76 J/m² too high on average, most of all on nitrides, SiC and diamond, and their differences were worse than predicting none (1.04 against 0.54 J/m²). The dipole is unchecked. Where two metals' barriers were calculated to differ by 0.65 eV or more, the measured difference was typically a third of that, so a ranking of metals is the calculation's, and may not hold in real contacts. The 25 electron barriers that were calculated at 0.6 eV or less, with 1.5 eV or more for holes, were 0.5 eV too low on average. About a fifth of the library was added after this comparison: most of its magnets, ordered alloys and semimetals, every crystal of over 24 atoms, and those with Pr, Nd or a noble gas. Eleven electron barriers with those metals, seven of them Cr's, were then 0.77 eV off, or 0.43 without Cr on BN, which was 2.2 eV too low. Three more were stopped unfinished.", "properties": {"electron barrier": {"bar": "missed, with an error in a change of substrate of 0.63 eV, against a bar of 0.40 and 1.31 for predicting no change", "least_change_taken_as_resolved": "0.65 eV"}, "hole barrier": {"bar": "missed, with an error in a change of substrate of 0.80 eV, against a bar of 0.40 and 1.71 for predicting no change", "least_change_taken_as_resolved": "0.8 eV"}}, "failed": {"a barrier's change between two metals on one substrate": "an error of 0.44 eV, against a bar of 0.40 and 0.38 for predicting no change", "work of separation": "an error in a change of 1.04 J/m², against a bar of 0.45 and 0.54 for predicting no change"}}, "known_limit": "Against measurements of liquid metals on crystals with a gap, this method's works of separation did worse than predicting no change. They are those of ideal, clean faces, and can be many times the measured ones, above all on diamond, SiC and nitrides.", "warnings": ["Nothing tests how far the two crystals would react in time, or whether this interface could be grown. Other faces, endings or oxygen contents can give very different values."], "caution": "Some of these results are doubtful; see the notes after them.", "substrate": {"formula": "RuSi", "space_group": "P2_13", "lattice_lengths_A": [4.701, 4.701, 4.701], "face": "(100)", "cells_in_the_ending": 1, "outer_planes_before_relaxing": "RuSi, RuSi at 1.1 Å, RuSi at 2.4 Å", "on_the_relaxed_bare_face": "each element's outermost atom lies at a depth of 0.0 Å for Ru and 0.1 Å for Si", "hse06_gap_eV": 0.7, "r2scan_rvv10_gap_without_spin_orbit_coupling_eV": 0.3, "spin_orbit_coupling_included": true, "bare_ionisation_energy_eV": 4.97, "bare_electron_affinity_eV": 4.27}, "film": {"formula": "ZrH2", "space_group": "I4/mmm", "lattice_lengths_A": [3.508, 3.508, 4.443], "face": "(112)", "cells_in_the_ending": 1, "outer_planes_before_relaxing": "ZrH₂, ZrH₂ at 1.7 Å", "on_the_relaxed_bare_face": "each element's outermost atom lies at a depth of 0.0 Å for H and 0.3 Å for Zr", "note": "The lattice lengths are the unstrained crystal's, and the bare levels the strained film's.", "bare_work_function_eV": 3.18}, "fit": "4 cells of ZrH₂(112) on 3 of RuSi(100), with [11-1] along [011], in 66.3 Å² and 204 atoms; the film is strained by +0.5% and −0.2% in the plane and −0.2% along its normal", "values": {"electron_barrier_eV": 0.43, "hole_barrier_eV": 0.27, "work_of_separation_J_per_m2": 3.03, "shortest_distance_across_A": 1.77, "interface_dipole_eV": -1.52}, "standard_errors": {"electron_barrier_eV": 0.2, "hole_barrier_eV": 0.2, "interface_dipole_eV": 0.2}, "definitions": {"electron_barrier_eV": "The substrate's conduction edge less the Fermi level.", "hole_barrier_eV": "The Fermi level less the substrate's valence edge.", "work_of_separation_J_per_m2": "The energy to part the interface into two relaxed slabs, with the film still strained.", "shortest_distance_across_A": "The shortest distance between an atom of the substrate and one of the film.", "interface_dipole_eV": "How far joining raises the film's levels against the substrate's, from where a common vacuum level puts them.", "standard_errors": "Rough allowances for tied endings, a field in a slab, charge in r²SCAN's bands or a semimetal's gap on the k-mesh. They aren't statistical, and leave out the method's own error."}, "search": ["the learned potential PET-MAD, with D3's dispersion, relaxed 32 placings, and has a work of separation of 3.35 J/m² for this one", "RuSi ends, before relaxing and in one cell of its face, in RuSi, RuSi at 1.1 Å, RuSi at 2.4 Å", "ZrH₂ ends, before relaxing and in one cell of its face, in ZrH₂, ZrH₂ at 1.7 Å"], "other_endings": [], "bonding": "shortest distance across 1.77 Å (H–Ru, the film's atom first); contacts within 1.17 times their covalent radii and 0.7 Å of both atoms' shortest: H–Ru 6.0 per nm² at 1.77–2.05 Å, Zr–Si 9.0 per nm² at 2.59–3.02 Å, Zr–Ru 3.0 per nm² at 2.97–3.34 Å", "structure": {"cell_A": [[4.701, 4.701, 0.0], [-9.402, 4.701, 0.0], [0.0, 0.0, 48.0]], "symbols": "Ru Si Si Ru Ru Si Si Ru Ru Si Si Ru Ru Si Si Ru Ru Si Si Ru Ru Si Si Ru Ru Si Si Ru Ru Si Si Ru Ru Si Si Ru Ru Si Si Ru Ru Si Si Ru Ru Si Si Ru Ru Si Si Ru Ru Si Si Ru Ru Si Si Ru Ru Si Si Ru Ru Si Si Ru Ru Si Si Ru Ru Si Si Ru Ru Si Si Ru Ru Si Si Ru Ru Si Si Ru Ru Si Si Ru Ru Si Si Ru Ru Si Si Ru Ru Si Si Ru Ru Si Si Ru Ru Si Si Ru Ru Si Si Ru Ru Si Si Ru Zr H H Zr H H Zr H H Zr H H Zr H H Zr H H Zr H H Zr H H Zr H H Zr H H Zr H H Zr H H Zr H H Zr H H Zr H H Zr H H Zr H H Zr H H Zr H H Zr H H Zr H H Zr H H Zr H H Zr H H Zr H H Zr H H Zr H H Zr H H", "substrate_atoms": 120, "positions_from_the_learned_potential_A": [[-4.21, 6.71, 7.05], [-1.82, 7.5, 7.08], [-4.28, 9.04, 7.78], [-1.85, 5.18, 7.93], [-2.86, 7.62, 9.27], [-0.42, 6.64, 9.27], [-2.75, 5.13, 10.15], [-5.25, 4.15, 10.28], [-4.15, 6.49, 11.5], [-1.93, 7.47, 11.66], [-4.29, 8.99, 12.48], [-1.79, 5.27, 12.63], [-2.92, 7.62, 13.85], [-0.41, 6.64, 14.0], [-2.76, 5.11, 14.83], [-5.27, 4.14, 14.98], [-4.14, 6.49, 16.2], [-1.94, 7.46, 16.35], [-4.29, 8.99, 17.18], [-1.79, 5.27, 17.33], [-2.92, 7.62, 18.55], [-0.41, 6.64, 18.7], [-2.76, 5.11, 19.53], [-5.27, 4.14, 19.68], [-4.14, 6.49, 20.9], [-1.94, 7.46, 21.05], [-4.29, 8.99, 21.88], [-1.79, 5.27, 22.03], [-2.92, 7.62, 23.25], [-0.41, 6.64, 23.4], [-2.77, 5.12, 24.21], [-5.26, 4.15, 24.37], [-4.13, 6.5, 25.6], [-1.95, 7.49, 25.74], [-4.33, 8.95, 26.59], [-1.84, 5.25, 26.64], [-2.87, 7.58, 27.97], [-0.51, 6.72, 28.03], [-2.96, 5.28, 28.74], [-5.23, 4.32, 29.18], [0.49, 2.01, 7.05], [-6.52, 7.5, 7.08], [0.42, 4.34, 7.78], [-6.55, 5.18, 7.93], [1.84, 2.91, 9.27], [-5.13, 6.64, 9.27], [-7.45, 5.13, 10.15], [-5.25, 8.85, 10.28], [0.55, 1.79, 11.5], [-6.64, 7.47, 11.66], [0.41, 4.29, 12.48], [-6.49, 5.27, 12.63], [1.79, 2.92, 13.85], [-5.11, 6.64, 14.0], [-7.46, 5.11, 14.83], [4.14, 4.14, 14.98], [0.56, 1.79, 16.2], [2.76, 2.76, 16.35], [0.41, 4.29, 17.18], [-6.49, 5.27, 17.33], [1.79, 2.92, 18.55], [-5.11, 6.64, 18.7], [-7.46, 5.11, 19.53], [4.14, 4.14, 19.68], [0.56, 1.79, 20.9], [2.76, 2.76, 21.05], [0.41, 4.29, 21.88], [-6.49, 5.27, 22.03], [1.79, 2.92, 23.25], [-5.11, 6.64, 23.4], [-7.47, 5.12, 24.22], [4.14, 4.14, 24.37], [0.57, 1.76, 25.59], [2.75, 2.77, 25.71], [0.39, 4.27, 26.54], [-6.45, 5.28, 26.69], [1.79, 2.89, 27.9], [-5.09, 6.65, 28.13], [-7.71, 5.3, 28.64], [4.07, 4.29, 28.97], [0.49, 6.71, 7.05], [-1.82, 2.8, 7.08], [-4.28, 4.34, 7.78], [2.85, 5.18, 7.93], [-2.86, 2.91, 9.27], [-0.42, 1.94, 9.27], [1.95, 5.13, 10.15], [-0.55, 4.15, 10.28], [0.55, 6.49, 11.5], [-1.93, 2.77, 11.66], [-4.29, 4.29, 12.48], [2.92, 5.27, 12.63], [-2.92, 2.92, 13.85], [-0.41, 1.94, 14.0], [1.94, 5.11, 14.83], [-0.56, 4.14, 14.98], [0.56, 6.49, 16.2], [-1.94, 2.76, 16.35], [-4.29, 4.29, 17.18], [2.92, 5.27, 17.33], [-2.92, 2.92, 18.55], [-0.41, 1.94, 18.7], [1.94, 5.11, 19.53], [-0.56, 4.14, 19.68], [0.56, 6.49, 20.9], [-1.94, 2.76, 21.05], [-4.29, 4.29, 21.88], [2.92, 5.27, 22.03], [-2.92, 2.92, 23.25], [-0.41, 1.94, 23.4], [1.93, 5.13, 24.23], [-0.56, 4.13, 24.36], [0.54, 6.51, 25.61], [-1.95, 2.79, 25.75], [-4.29, 4.27, 26.59], [2.88, 5.31, 26.66], [-2.95, 2.87, 28.01], [-0.48, 1.93, 28.22], [1.8, 5.17, 28.81], [-0.58, 4.28, 28.92], [-5.75, 7.23, 40.54], [-3.75, 7.55, 40.95], [-1.91, 5.7, 40.95], [-2.86, 6.59, 39.25], [-3.19, 4.58, 39.11], [-4.87, 6.26, 39.11], [-5.87, 7.11, 37.5], [-3.79, 7.39, 37.52], [-2.07, 5.66, 37.52], [-3.01, 6.44, 35.87], [-3.31, 4.38, 35.87], [-5.07, 6.14, 35.87], [-6.03, 6.99, 34.19], [-3.98, 7.29, 34.25], [-2.15, 5.48, 34.24], [-3.11, 6.34, 32.61], [-3.38, 4.3, 32.53], [-5.16, 6.06, 32.53], [-6.04, 6.85, 30.74], [-3.99, 7.15, 31.03], [-2.23, 5.5, 31.07], [-2.23, 3.7, 40.54], [-0.22, 4.02, 40.95], [1.62, 2.18, 40.95], [0.67, 3.07, 39.25], [0.34, 1.05, 39.11], [-1.35, 2.74, 39.11], [-2.34, 3.59, 37.5], [-0.27, 3.86, 37.52], [1.46, 2.13, 37.52], [0.51, 2.91, 35.87], [0.22, 0.86, 35.87], [-1.54, 2.62, 35.87], [-2.45, 3.42, 34.2], [-0.39, 3.72, 34.14], [1.31, 2.01, 34.15], [0.46, 2.85, 32.4], [0.14, 0.77, 32.5], [-1.59, 2.56, 32.44], [-2.5, 3.49, 30.79], [-0.45, 3.86, 30.69], [1.4, 1.76, 30.99], [-8.1, 4.88, 40.54], [-6.1, 5.2, 40.95], [-4.26, 3.35, 40.95], [-5.21, 4.24, 39.25], [-0.84, 6.93, 39.11], [-7.22, 3.91, 39.11], [-8.22, 4.76, 37.5], [-6.14, 5.04, 37.52], [-4.42, 3.31, 37.52], [-5.36, 4.09, 35.87], [-0.96, 6.73, 35.87], [-7.42, 3.79, 35.87], [-8.38, 4.63, 34.25], [-6.31, 4.93, 34.22], [-4.51, 3.14, 34.23], [-5.4, 4.02, 32.57], [-1.05, 6.69, 32.59], [-2.72, 8.34, 32.71], [-8.2, 4.42, 31.03], [-6.19, 4.81, 30.85], [-4.6, 3.42, 30.72], [0.12, 6.05, 40.54], [-2.57, 1.67, 40.95], [3.97, 4.53, 40.95], [3.02, 5.42, 39.25], [2.69, 3.4, 39.11], [1.0, 5.09, 39.11], [0.01, 5.94, 37.5], [-2.62, 1.51, 37.52], [3.81, 4.48, 37.52], [2.86, 5.26, 35.87], [2.57, 3.21, 35.87], [0.81, 4.97, 35.87], [-0.1, 5.77, 34.2], [1.97, 6.06, 34.12], [3.66, 4.37, 34.14], [2.78, 5.2, 32.35], [2.51, 3.15, 32.42], [0.7, 4.93, 32.41], [-0.27, 6.07, 30.76], [-2.98, 1.52, 30.97], [3.84, 4.22, 30.72]], "relaxed_positions_A": [[-4.21, 6.71, 7.05], [-1.82, 7.5, 7.08], [-4.28, 9.04, 7.78], [-1.85, 5.18, 7.93], [-2.86, 7.62, 9.27], [-0.42, 6.64, 9.27], [-2.75, 5.13, 10.15], [-5.25, 4.15, 10.28], [-4.15, 6.49, 11.5], [-1.93, 7.47, 11.66], [-4.29, 8.99, 12.48], [-1.79, 5.27, 12.63], [-2.92, 7.62, 13.85], [-0.41, 6.64, 14.0], [-2.76, 5.11, 14.83], [-5.27, 4.14, 14.98], [-4.14, 6.49, 16.2], [-1.94, 7.46, 16.35], [-4.29, 8.99, 17.18], [-1.79, 5.27, 17.33], [-2.92, 7.62, 18.55], [-0.41, 6.64, 18.7], [-2.76, 5.11, 19.53], [-5.27, 4.14, 19.68], [-4.14, 6.49, 20.9], [-1.94, 7.46, 21.05], [-4.29, 8.99, 21.88], [-1.79, 5.27, 22.03], [-2.92, 7.62, 23.25], [-0.41, 6.64, 23.4], [-2.77, 5.12, 24.23], [-5.26, 4.14, 24.37], [-4.14, 6.5, 25.59], [-1.95, 7.5, 25.76], [-4.32, 8.97, 26.6], [-1.82, 5.26, 26.66], [-2.9, 7.58, 27.96], [-0.51, 6.7, 28.11], [-2.98, 5.24, 28.78], [-5.21, 4.25, 29.19], [0.49, 2.01, 7.05], [-6.52, 7.5, 7.08], [0.42, 4.34, 7.78], [-6.55, 5.18, 7.93], [1.84, 2.91, 9.27], [-5.13, 6.64, 9.27], [-7.45, 5.13, 10.15], [-5.25, 8.85, 10.28], [0.55, 1.79, 11.5], [-6.64, 7.47, 11.66], [0.41, 4.29, 12.48], [-6.49, 5.27, 12.63], [1.79, 2.92, 13.85], [-5.11, 6.64, 14.0], [-7.46, 5.11, 14.83], [4.14, 4.14, 14.98], [0.56, 1.79, 16.2], [2.76, 2.76, 16.35], [0.41, 4.29, 17.18], [-6.49, 5.27, 17.33], [1.79, 2.92, 18.55], [-5.11, 6.64, 18.7], [-7.46, 5.11, 19.53], [4.14, 4.14, 19.68], [0.56, 1.79, 20.9], [2.76, 2.76, 21.05], [0.41, 4.29, 21.88], [-6.49, 5.27, 22.03], [1.79, 2.92, 23.25], [-5.11, 6.64, 23.4], [-7.46, 5.11, 24.23], [4.14, 4.13, 24.37], [0.56, 1.76, 25.58], [2.75, 2.77, 25.74], [0.41, 4.29, 26.57], [-6.45, 5.27, 26.7], [1.76, 2.86, 27.9], [-5.11, 6.62, 28.19], [-7.67, 5.28, 28.7], [4.04, 4.26, 29.02], [0.49, 6.71, 7.05], [-1.82, 2.8, 7.08], [-4.28, 4.34, 7.78], [2.85, 5.18, 7.93], [-2.86, 2.91, 9.27], [-0.42, 1.94, 9.27], [1.95, 5.13, 10.15], [-0.55, 4.15, 10.28], [0.55, 6.49, 11.5], [-1.93, 2.77, 11.66], [-4.29, 4.29, 12.48], [2.92, 5.27, 12.63], [-2.92, 2.92, 13.85], [-0.41, 1.94, 14.0], [1.94, 5.11, 14.83], [-0.56, 4.14, 14.98], [0.56, 6.49, 16.2], [-1.94, 2.76, 16.35], [-4.29, 4.29, 17.18], [2.92, 5.27, 17.33], [-2.92, 2.92, 18.55], [-0.41, 1.94, 18.7], [1.94, 5.11, 19.53], [-0.56, 4.14, 19.68], [0.56, 6.49, 20.9], [-1.94, 2.76, 21.05], [-4.29, 4.29, 21.88], [2.92, 5.27, 22.03], [-2.92, 2.92, 23.25], [-0.41, 1.94, 23.4], [1.94, 5.12, 24.24], [-0.57, 4.13, 24.37], [0.53, 6.5, 25.6], [-1.96, 2.78, 25.76], [-4.26, 4.27, 26.6], [2.88, 5.28, 26.65], [-2.93, 2.82, 27.99], [-0.47, 1.89, 28.24], [1.77, 5.13, 28.8], [-0.61, 4.24, 28.97], [-5.71, 7.27, 40.6], [-3.7, 7.59, 41.01], [-1.86, 5.75, 41.01], [-2.81, 6.64, 39.31], [-3.14, 4.62, 39.17], [-4.83, 6.31, 39.17], [-5.82, 7.16, 37.56], [-3.75, 7.43, 37.58], [-2.02, 5.7, 37.58], [-2.97, 6.48, 35.93], [-3.26, 4.43, 35.93], [-5.02, 6.19, 35.93], [-6.02, 7.0, 34.27], [-3.95, 7.3, 34.31], [-2.12, 5.5, 34.31], [-3.09, 6.34, 32.66], [-3.36, 4.31, 32.58], [-5.16, 6.07, 32.58], [-6.12, 6.84, 30.78], [-4.01, 7.1, 31.07], [-2.22, 5.5, 31.11], [-2.18, 3.75, 40.6], [-0.17, 4.07, 41.01], [1.67, 2.22, 41.01], [0.71, 3.11, 39.31], [0.38, 1.1, 39.17], [-1.3, 2.78, 39.17], [-2.29, 3.63, 37.56], [-0.22, 3.91, 37.58], [1.51, 2.18, 37.58], [0.56, 2.96, 35.93], [0.27, 0.9, 35.93], [-1.5, 2.66, 35.93], [-2.44, 3.44, 34.28], [-0.37, 3.75, 34.23], [1.34, 2.02, 34.22], [0.45, 2.86, 32.48], [0.16, 0.76, 32.55], [-1.58, 2.57, 32.51], [-2.49, 3.51, 30.85], [-0.38, 3.81, 30.74], [1.32, 1.77, 31.02], [-8.06, 4.92, 40.6], [-6.05, 5.24, 41.01], [-4.21, 3.4, 41.01], [-5.16, 4.29, 39.31], [-0.79, 6.98, 39.17], [-7.18, 3.96, 39.17], [-8.17, 4.81, 37.56], [-6.1, 5.08, 37.58], [-4.37, 3.35, 37.58], [-5.32, 4.13, 35.93], [-0.91, 6.78, 35.93], [-7.37, 3.84, 35.93], [-8.35, 4.64, 34.32], [-6.27, 4.94, 34.28], [-4.49, 3.17, 34.28], [-5.41, 4.02, 32.58], [-1.03, 6.69, 32.65], [-2.72, 8.35, 32.76], [-8.22, 4.37, 31.06], [-6.21, 4.79, 30.9], [-4.58, 3.4, 30.77], [0.17, 6.1, 40.6], [-2.52, 1.72, 41.01], [4.02, 4.57, 41.01], [3.07, 5.46, 39.31], [2.73, 3.45, 39.17], [1.05, 5.13, 39.17], [0.06, 5.98, 37.56], [-2.57, 1.56, 37.58], [3.86, 4.53, 37.58], [2.91, 5.31, 35.93], [2.62, 3.25, 35.93], [0.85, 5.01, 35.93], [-0.08, 5.81, 34.27], [1.99, 6.09, 34.21], [3.69, 4.38, 34.22], [2.78, 5.2, 32.44], [2.51, 3.15, 32.48], [0.72, 4.94, 32.49], [-0.25, 6.06, 30.82], [-2.91, 1.5, 31.01], [3.79, 4.23, 30.77]], "largest_force_eV_per_A": 0.049}, "notes_on_the_results": {"warnings": ["Alone, the slab of RuSi has states deep in its gap, as a face that isn't fully reconstructed does. Its bare levels, the dipole and the work may therefore be far from a real surface's, and so may the line-up where the crystals hardly bond.", "The Fermi level has reached r²SCAN's own valence band, whose carriers hold it back, so the barriers are less sure. The edges are read just behind the relaxed atoms."]}, "run_times": ["structure search with the learned potential PET-MAD and D3 (204 atoms): 324 s on 16 vCPUs (AMD EPYC).", "r²SCAN+rVV10 potentials and edges of a bulk crystal in our DFT code (8 atoms): 6 s on 16 vCPUs (AMD EPYC).", "HSE06 band edges of a bulk crystal in our DFT code (8 atoms): 9 s on 16 vCPUs (AMD EPYC).", "r²SCAN+rVV10 relaxation of a slab in our DFT code, 3 runs (84 to 204 atoms): 83 to 689 s each on 16 vCPUs (AMD EPYC, Intel Xeon).", "r²SCAN+rVV10 single point of a slab in our DFT code (204 atoms): 275 s on 60 vCPUs (AMD EPYC).", "r²SCAN+rVV10 single point of a slab in our DFT code, 2 runs (84 to 120 atoms): 35 to 222 s each on 16 vCPUs (AMD EPYC)."]}